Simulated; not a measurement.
{"film": "amorphous In–Mg oxide (In:Mg = 5:1)", "defect": "one H in an oxygen vacancy", "series": "Single H atoms in oxygen vacancies in amorphous In–Mg oxide (In:Mg = 5:1), from site to site", "method": "Plane-wave PAW DFT in our DFT code, at the one k-point (¼, ¼, ¼) and at the film's own fixed lattice. r²SCAN found the structures, with the middle of a smooth cutoff at 330 eV in the searches and then at 540 eV. HSE06, DD-PBE0 and HISS are single points at those structures, at 510 eV. DD-PBE0 has 1/ε∞ = 0.254 of exact exchange, by the film's calculated ε∞, and HISS is a double range-separated hybrid. An even number of electrons was relaxed without spin, and then tested for a lower magnetic state in r²SCAN, but in the hybrids only at saddles with a narrow gap. \"HSE06, relaxed\" is no single point, but has each structure converged again in HSE06. At each charge DFT relaxed starting structures about the site, and for a full shell that stayed there a learned potential proposed more. The lowest form at the site was taken, which needn't be the lowest in the cell. Where hops were searched, it then settled, step by step, into any lower minimum that it reaches with its electrons kept, either over less than 0.2 eV or, if that minimum is no hop away, by a way no higher than its lowest hop. Values are for the settled form unless they say otherwise. Only forms with the H on metal were searched, and a hydroxyl beside trapped electrons may lie lower, as one did by 1.1 eV in r²SCAN in a cell of amorphous SnO₂. Further electrons count as the defect's if a metal within 4.2 Å of the H has a good share of them, so their trap may be a new bond beside it. Some starts at −1 moved metals, an O or the H by 1 to 3 Å to make room for one, and how fast such a form arises is unknown. The learned potential followed up only the first round of those starts, and only where that gave a new or lower form. A hop moves an O or H by over 1.5 Å to another site, or changes what an H is bonded to. It keeps any trapped electrons at every minimum and saddle on its way, and in r²SCAN has a barrier back of at least 0.15 eV. Its barrier is r²SCAN's highest saddle over the start, with no zero-point energy or correction for images. Where it has several, those within 0.1 eV of that one were tested too, and some lower ones, as where its prefactor is large. Its rate adds the waiting time over any of them that lengthens the wait by a quarter or more in some method. An untested one may still be the slowest. A rate is along that one way, and counts no time in any minimum but the start. A hop's end may fall further. A single hop may be undone, so these aren't the activation energies of diffusion. Climbing-image nudged elastic bands (NEBs) ran towards the likeliest neighbouring minima. A saddle was sought at each hump, and any that converged was relaxed down both sides, until saddles, or NEBs with no hump, joined the two ends, or a few rounds had run. The lowest hops found are given, with each sort of end in turn. Rates are from harmonic transition-state theory with quantum modes and no thermal expansion, times Skodje and Truhlar's tunnelling factor for a parabolic barrier. A prefactor is one saddle's rate divided by exp(−barrier/kT), so it includes the zero-point energy, which the barrier leaves out. Every method's rate has r²SCAN's prefactor, in which any other mode within 15 cm⁻¹ of zero counts as 15. The modes are the whole cell's, at the lower cutoff. Structures and charges are r²SCAN's. A metal counts as bonded to O and to H within 2.65 and 2.45 Å for In and 2.65 and 2.45 Å for Mg. A bond to O is broken or made if it passes that by 0.15 Å on both sides. Coordinates are in Å from the O, the vacant site, the H or the middle of two H.", "film's_making": "The film is modelled by 6 cubic and periodic cells of 145 atoms, with no surface and no hydrogen of their own. They're fully oxidised (In at +3, Mg at +2), so no cation dopes them, and they have no carriers. A learned potential cooled each from a melt, at 30 K/ps from 1,900 to 700 K, at no pressure. Its cations began mixed at random, and cells so small can't show whether they would separate. 2 more of this film's cells were dropped for beginning to crystallise. r²SCAN relaxed the cells to zero pressure, though a cube keeps a shear stress, mostly of 1 to 2 GPa, and aged them: it put a vacancy (neutral, and +2) or a proton at each O, or a hydride beside each metal atom, relaxed, undid that and relaxed again, and kept forms that were over 0.04 eV lower with no O–O or metal–metal bond. A wider search can still find lower ones. A sputtered or ALD film isn't made so, and its structure may differ.", "known_errors": "A random sample of defects was repeated, across some tens of amorphous oxides of In or Sn with various other cations. At the same structures, 55 r²SCAN barriers differed in VASP by 0.04 eV (root mean square; 5% of their mean). Against the RPA at the same structures, 227 barriers differed by 14% of their mean in r²SCAN, 8% in HSE06, 7% in DD-PBE0 and 18% in HISS (root mean squares). On average r²SCAN's were 7% lower, and HISS's 7% higher. The following tests are of the same methods in amorphous In–Ga–Zn oxides, and not in this film. At 34 sites r²SCAN's search was repeated with twice the effort and another seed. Of their 50 lowest barriers, 37 stayed within 0.05 eV. The rest moved by a median of 24%, and three several-fold, mostly as the defect began in another form. At the full cutoff and with opposite finite differences, 12 hops' r²SCAN prefactors moved by 0.08 of a decade (root mean square; 20%), but the harmonic approximation itself wasn't tested. Converged again in cells eight times as large, in r²SCAN at the lower cutoff, 61 barriers moved by 0.10 eV (root mean square; 12% of their mean), and most where the defect rearranges the film widely. Nine more had saddles whose filled level lay over r²SCAN's conduction edge or within 0.3 eV of it, and at least four of those ionised. Even with their electrons kept at the defect, the nine fell by 25% on average (17% in HSE06 at those structures), and two by over 75%.", "lab_check": "Nothing that this method gives for defects in this film has been checked against measurements. Against six measured amorphous oxides with Sn or Mg, HSE06's gaps were on average 31% too narrow, and HISS's and DD-PBE0's 12 and 15% off (root mean squares). What follows is of the same method in oxides of In, Ga and Zn alone. We found no measured barrier or rate that is known to be this defect's, so these values are unchecked. Models of films' anneals and transistors' drift that were built on like calculations have missed their tests against measurements.", "cell": {"atoms": "In50 Mg10 O85", "side_Å": 12.37, "film's_density_g/cm³": 6.47}, "site": "cell 2, site 110 (InMg3), an O that was chosen at random, apart from its cell's others", "charges": [{"charge": "+1", "start": {"vacant_O_site_in_the_perfect_film": {"its_metals_(and_how_many_O_each_has)": "Mg at 1.95 Å (5 O), Mg at 1.98 Å (5 O), Mg at 2.01 Å (5 O), In at 2.13 Å (6 O)", "Bader_charge_e": -1.56, "electron's_potential_energy_over_the_mean_at_O_eV": 1.4}, "hydrogen_is": "H on metal", "hydrogen": [{"nearest_O_Å": 2.407, "its_metals": "In at 1.79 Å (4 O), Mg at 2.03 Å (4 O)", "Bader_charge_e": -0.5}]}, "search": "82 relaxations at neighbouring places, 17 NEBs and 16 saddles", "ionising": "It can give electrons to the conduction band, as it becomes a hydroxyl. In r²SCAN the lowest such way found has its top 0.79 eV over the start. That is only an upper bound, and has no rate, since the band lies well over its true edge at this k-point. That way is lower than any hop that was found at this charge, so in r²SCAN it would probably ionise first.", "hops": [{"hop": "H moves among the metals", "saddles_on_the_way": 1, "H_moves_Å": [3.3], "film's_change": {"furthest_move": "O by 0.58 Å", "move_over_0.5_Å": "1 O", "bonds_made": "1 Mg–O"}, "saddle": {"its_unstable_mode_moves_most": "H", "hydrogen": [{"nearest_O_Å": 2.281, "its_metals": "In at 1.91 Å (5 O)", "Bader_charge_e": -0.43}], "atoms_within_3.5_Å_of_the_moving_H_xyz": "H 0.00 0.00 0.00; In 1.62 0.13 -1.00; O -0.94 -2.03 0.43; O 1.08 2.15 -0.31; O -1.82 1.07 1.65; In -0.36 0.04 2.67; O 2.48 -0.78 0.81; O 0.99 -1.57 -2.11; In -1.01 -1.95 -1.80; In -0.83 2.73 0.55; In 1.24 -2.69 1.06; In -2.71 -1.14 1.27; O 1.30 1.16 -3.02; O 0.76 -1.68 2.97", "imaginary_wavenumber_cm⁻¹": 404}, "end": {"hydrogen_is": "H on metal", "hydrogen": [{"nearest_O_Å": 2.501, "its_metals": "In at 2.04 Å (5 O), In at 2.06 Å (5 O), Mg at 2.38 Å (4 O)", "Bader_charge_e": -0.53}]}, "end_over_the_start_eV": {"r²SCAN": 0.43, "HSE06": 0.54, "DD-PBE0": 0.55, "HISS": 0.7, "HSE06, relaxed": 0.54}, "barrier_eV": {"r²SCAN": 0.94, "HSE06": 1.08, "DD-PBE0": 1.09, "HISS": 1.3, "HSE06, relaxed": 1.07}, "barrier's_range_across_methods": {"eV": 0.36, "percent_of_their_mean": 33}, "zero-point_change_eV": -0.08, "rates": {"100 °C": {"prefactor_THz": 52.0, "log10_of_the_rate_per_second": {"r²SCAN": 1.0, "HSE06": -0.8, "DD-PBE0": -1.0, "HISS": -3.9, "HSE06, relaxed": -0.7}, "range_in_decades": 4.8, "H's_rate_over_D's": 1.9}, "250 °C": {"prefactor_THz": 32.0, "log10_of_the_rate_per_second": {"r²SCAN": 4.4, "HSE06": 3.1, "DD-PBE0": 3.0, "HISS": 1.0, "HSE06, relaxed": 3.2}, "range_in_decades": 3.4, "H's_rate_over_D's": 1.6}, "400 °C": {"prefactor_THz": 25.0, "log10_of_the_rate_per_second": {"r²SCAN": 6.3, "HSE06": 5.3, "DD-PBE0": 5.3, "HISS": 3.7, "HSE06, relaxed": 5.4}, "range_in_decades": 2.7, "H's_rate_over_D's": 1.5}}}, {"hop": "H moves among the metals", "saddles_on_the_way": 1, "H_moves_Å": [3.75], "film's_change": {"furthest_move": "O by 0.99 Å", "move_over_0.5_Å": "1 O, 1 In and 1 Mg", "bonds_made": "1 Mg–O"}, "saddle": {"its_unstable_mode_moves_most": "H", "hydrogen": [{"nearest_O_Å": 2.238, "its_metals": "In at 1.91 Å (4 O), In at 2.02 Å (6 O), In at 2.08 Å (5 O)", "Bader_charge_e": -0.46}], "atoms_within_3.5_Å_of_the_moving_H_xyz": "H 0.00 0.00 0.00; In -0.33 -1.80 0.53; In -0.71 0.70 -1.75; In 0.95 1.29 1.33; O 1.15 -0.91 1.70; O 0.90 1.97 -0.70; O -1.87 -1.08 -0.80; O -2.13 1.85 -0.68; O 0.77 -0.23 -2.92; In -3.35 0.35 0.16; O -0.09 3.18 1.40", "imaginary_wavenumber_cm⁻¹": 407}, "end": {"hydrogen_is": "H on metal", "hydrogen": [{"nearest_O_Å": 2.375, "its_metals": "In at 1.78 Å (4 O), In at 2.26 Å (5 O)", "Bader_charge_e": -0.43}]}, "end_over_the_start_eV": {"r²SCAN": -0.19, "HSE06": -0.1, "DD-PBE0": -0.1, "HISS": 0.0}, "barrier_eV": {"r²SCAN": 0.97, "HSE06": 1.09, "DD-PBE0": 1.1, "HISS": 1.29, "HSE06, relaxed": 1.11}, "barrier's_range_across_methods": {"eV": 0.32, "percent_of_their_mean": 28}, "zero-point_change_eV": -0.04, "rates": {"100 °C": {"prefactor_THz": 15.0, "log10_of_the_rate_per_second": {"r²SCAN": 0.1, "HSE06": -1.5, "DD-PBE0": -1.6, "HISS": -4.2, "HSE06, relaxed": -1.8}, "range_in_decades": 4.3, "H's_rate_over_D's": 1.4}, "250 °C": {"prefactor_THz": 13.0, "log10_of_the_rate_per_second": {"r²SCAN": 3.8, "HSE06": 2.6, "DD-PBE0": 2.5, "HISS": 0.7, "HSE06, relaxed": 2.4}, "range_in_decades": 3.0, "H's_rate_over_D's": 1.4}, "400 °C": {"prefactor_THz": 12.0, "log10_of_the_rate_per_second": {"r²SCAN": 5.8, "HSE06": 4.9, "DD-PBE0": 4.8, "HISS": 3.4, "HSE06, relaxed": 4.7}, "range_in_decades": 2.4, "H's_rate_over_D's": 1.4}}, "notes": ["At the end, relaxing in HSE06 led to another structure, with a move of 0.8 Å, so that has no value."]}, {"hop": "H moves among the metals", "saddles_on_the_way": 1, "H_moves_Å": [2.65], "film's_change": {"furthest_move": "O by 1.05 Å", "move_over_0.5_Å": "3 O, 2 Mg and 1 In", "bonds_broken": "3 In–O and 1 Mg–O", "bonds_made": "2 In–O and 2 Mg–O"}, "saddle": {"its_unstable_mode_moves_most": "H", "hydrogen": [{"nearest_O_Å": 2.397, "its_metals": "Mg at 1.88 Å (4 O), In at 2.14 Å (5 O)", "Bader_charge_e": -0.62}], "atoms_within_3.5_Å_of_the_moving_H_xyz": "H 0.00 0.00 0.00; Mg 1.61 -0.38 0.91; In 0.22 -1.07 -1.84; O -1.47 0.26 -1.87; O 1.07 -2.18 -0.13; O -0.82 2.46 0.84; In -2.36 1.40 -0.37; O 1.94 1.65 1.15; Mg 0.89 2.65 -0.16; In -1.85 -1.16 1.96; O -0.79 0.07 3.14; O -3.27 -0.22 0.81", "imaginary_wavenumber_cm⁻¹": 426}, "end": {"hydrogen_is": "H on metal", "hydrogen": [{"nearest_O_Å": 2.595, "its_metals": "In at 2.00 Å (5 O), Mg at 2.05 Å (4 O), Mg at 2.18 Å (4 O)", "Bader_charge_e": -0.67}]}, "end_over_the_start_eV": {"r²SCAN": 0.31, "HSE06": 0.37, "DD-PBE0": 0.38, "HISS": 0.47}, "barrier_eV": {"r²SCAN": 1.01, "HSE06": 1.11, "DD-PBE0": 1.12, "HISS": 1.31, "HSE06, relaxed": 1.13}, "barrier's_range_across_methods": {"eV": 0.3, "percent_of_their_mean": 26}, "zero-point_change_eV": -0.08, "rates": {"100 °C": {"prefactor_THz": 150.0, "log10_of_the_rate_per_second": {"r²SCAN": 0.5, "HSE06": -0.8, "DD-PBE0": -1.0, "HISS": -3.5, "HSE06, relaxed": -1.1}, "range_in_decades": 4.1, "H's_rate_over_D's": 1.8}, "250 °C": {"prefactor_THz": 97.0, "log10_of_the_rate_per_second": {"r²SCAN": 4.3, "HSE06": 3.3, "DD-PBE0": 3.2, "HISS": 1.4, "HSE06, relaxed": 3.1}, "range_in_decades": 2.9, "H's_rate_over_D's": 1.6}, "400 °C": {"prefactor_THz": 80.0, "log10_of_the_rate_per_second": {"r²SCAN": 6.3, "HSE06": 5.6, "DD-PBE0": 5.5, "HISS": 4.1, "HSE06, relaxed": 5.4}, "range_in_decades": 2.2, "H's_rate_over_D's": 1.5}}, "notes": ["At the end, relaxing in HSE06 led to another structure, with a move of 0.9 Å, so that has no value."]}]}], "note_on_the_runs": "A run of rough relaxations has up to four, with the time of all and the steps of the longest.", "run_times": ["rough r²SCAN relaxations of a search, in our DFT code, 27 runs (145 atoms): 347 to 2,491 s each on 4 vCPUs (AMD EPYC, Intel Xeon).", "rough r²SCAN bands, with their saddles and descents, in our DFT code, 17 runs (145 atoms): 218 to 3,908 s each on 4 vCPUs (AMD EPYC, Intel Xeon).", "r²SCAN saddle search and single point, in our DFT code, 4 runs (145 atoms): 197 to 501 s each on 8 vCPUs (AMD EPYC, Intel Xeon).", "single points in HSE06, DD-PBE0, HISS, with the search for lower states, in our DFT code, 6 runs (145 atoms): 515 to 1,208 s each on 16 vCPUs (AMD EPYC, Intel Xeon).", "HSE06 saddle search and single point, in our DFT code, 3 runs (145 atoms): 1,132 to 1,609 s each on 16 vCPUs (AMD EPYC, Intel Xeon).", "r²SCAN relaxation and single point, in our DFT code, 3 runs (145 atoms): 165 to 200 s each on 8 vCPUs (Intel Xeon).", "HSE06 relaxation and single point, in our DFT code, 2 runs (145 atoms): 33 to 39 s each on one H100.", "the whole cell's rough r²SCAN force constants, by finite differences, in our DFT code, 4 runs (145 atoms): 145 to 170 s each on one H100.", "HSE06 relaxation and single point, in our DFT code (145 atoms): 902 s on 16 vCPUs (Intel Xeon)."]}